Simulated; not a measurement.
{"series": "Adsorption of ammonia and the primary amines, RNH2, on amorphous Al₂O₃ with 7.2 OH per nm², beyond DFT", "what_changes": "the group R", "about": "These values are gathered from the members' own records, and the series may have further members that aren't given here. A pair of members is compared in the methods that have both. The methods disagree on it if two put it in opposite orders, each by more than any stated margin, and it's otherwise too close to tell if one is within that margin. Signs are counted likewise. A percentage is null where the mean size is within the margin. Agreement between methods doesn't show that they're right.", "quantities": [{"quantity": "adsorption energy, in eV", "methods_and_checks": ["Plane-wave PAW DFT, with one adsorbate in a periodic slab's cell. A learned potential proposed the poses, r²SCAN+rVV10 relaxed the best, and the other functionals took its lowest structure, which they relaxed again on metals and left as it was elsewhere, so another form may be lower in them. Each value is for the lowest structure found in which the adsorbate stays whole, counted from the clean slab and the free adsorbate, and is negative for binding. A member that reacted in every start, or in effect in its lowest structure, is missing. Reactions weren't searched for and no barrier was calculated, so a member with no remark on a lower product may be only metastable too. Members can also differ in their cell, as each one's coverage shows, and unlike surfaces in their slab's thickness and in how fully they're ended. The methods beyond DFT are single points on r²SCAN+rVV10's structures. The RPA takes the whole slab and PBEsol's orbitals, and rSE adds renormalised single excitations. A CCSD(T)-corrected value is RPA+rSE's on the slab, or failing that r²SCAN+rVV10's, plus CCSD(T)'s difference from it on a capped cluster."], "members": [{"member": "NH3", "note": "0.9 per nm²; N bonded to the surface's Al at 2.04 Å; counted from a metastable form of the clean slab; in r²SCAN+rVV10 its class is unchecked against measurements; in RPA+rSE its class is unchecked against measurements", "RPA+rSE": -1.21, "RPA": -1.11, "r²SCAN+rVV10": -1.23, "rev-vdW-DF2": -1.14, "RPBE-D3": -1.1, "HSE06-D3": -1.18, "ωB97M-V": -1.22}, {"member": "MeNH2", "note": "0.9 per nm²; N bonded to the surface's Al at 2.03 Å; counted from a metastable form of the clean slab; in r²SCAN+rVV10 its class is unchecked against measurements; in RPA+rSE its class is unchecked against measurements", "RPA+rSE": -1.43, "RPA": -1.29, "r²SCAN+rVV10": -1.44, "rev-vdW-DF2": -1.33, "RPBE-D3": -1.31, "HSE06-D3": -1.39, "ωB97M-V": -1.45}, {"member": "aniline", "note": "0.9 per nm²; N bonded to the surface's Al at 2.11 Å; counted from a metastable form of the clean slab; in r²SCAN+rVV10 its class is unchecked against measurements; in RPA+rSE its class is unchecked against measurements", "RPA+rSE": -1.42, "RPA": -1.26, "r²SCAN+rVV10": -1.44, "rev-vdW-DF2": -1.32, "RPBE-D3": -1.39, "HSE06-D3": -1.51, "ωB97M-V": -1.54}], "agreement": {"margin": 0.05, "all methods": {"on_each_member's_sign": {"agree": 3, "disagree": 0}, "on_each_pair's_order": {"agree": 2, "disagree": 0, "too_close_to_tell": 1}}, "RPA against RPA+rSE": {"on_each_member's_sign": {"agree": 3, "disagree": 0}, "on_each_pair's_order": {"agree": 2, "disagree": 0, "too_close_to_tell": 1}, "mean_difference": 0.133, "mean_absolute_difference_as_percent_of_the_mean_size": 9.9, "mean_absolute_difference_in_changes_between_members_as_percent_of_their_mean_size": 27.3}, "r²SCAN+rVV10 against RPA+rSE": {"on_each_member's_sign": {"agree": 3, "disagree": 0}, "on_each_pair's_order": {"agree": 2, "disagree": 0, "too_close_to_tell": 1}, "mean_difference": -0.0167, "mean_absolute_difference_as_percent_of_the_mean_size": 1.2, "mean_absolute_difference_in_changes_between_members_as_percent_of_their_mean_size": 4.5}, "rev-vdW-DF2 against RPA+rSE": {"on_each_member's_sign": {"agree": 3, "disagree": 0}, "on_each_pair's_order": {"agree": 2, "disagree": 0, "too_close_to_tell": 1}, "mean_difference": 0.09, "mean_absolute_difference_as_percent_of_the_mean_size": 6.7, "mean_absolute_difference_in_changes_between_members_as_percent_of_their_mean_size": 13.6}, "RPBE-D3 against RPA+rSE": {"on_each_member's_sign": {"agree": 3, "disagree": 0}, "on_each_pair's_order": {"agree": 2, "disagree": 0, "too_close_to_tell": 1}, "mean_difference": 0.0867, "mean_absolute_difference_as_percent_of_the_mean_size": 6.4, "mean_absolute_difference_in_changes_between_members_as_percent_of_their_mean_size": 40.9}, "HSE06-D3 against RPA+rSE": {"on_each_member's_sign": {"agree": 3, "disagree": 0}, "on_each_pair's_order": {"agree": 2, "disagree": 0, "too_close_to_tell": 1}, "mean_difference": -0.00667, "mean_absolute_difference_as_percent_of_the_mean_size": 3.9, "mean_absolute_difference_in_changes_between_members_as_percent_of_their_mean_size": 59.1}, "ωB97M-V against RPA+rSE": {"on_each_member's_sign": {"agree": 3, "disagree": 0}, "on_each_pair's_order": {"agree": 2, "disagree": 0, "too_close_to_tell": 1}, "mean_difference": -0.05, "mean_absolute_difference_as_percent_of_the_mean_size": 3.7, "mean_absolute_difference_in_changes_between_members_as_percent_of_their_mean_size": 50.0}}}]}